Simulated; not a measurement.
{"property": "how strain changes a point defect's energies", "host": "monoclinic HfO2", "formula": "HfO2", "defect": "S on a site of O", "symbol": "S_O", "method": "Plane-wave PAW DFT in our DFT code, in a supercell of 144 sites with one k-point away from Γ, Gaussian smearing of 0.01 eV and no symmetry, at 0 K and without vibrations, dispersion or spin–orbit coupling. Each charge starts from its own lowest site, structure and spin, which a search of many sites, rebonded shapes and random moves had found in r²SCAN and HSE06, without strain and with an older build. HSE06 relaxed the atoms to 0.005 eV/Å without strain, and to 0.01 at each strain of the series. DD-r²SCAN and r²SCAN each moved the atoms again, without strain. Each method has its own lattice and elastic constants, and its cutoff's middle is 510 eV in HSE06, 570 eV in DD-r²SCAN and 570 eV in r²SCAN. DD-r²SCAN is a dielectric-dependent global hybrid on r²SCAN, whose 22.0% of exact exchange is the inverse of r²SCAN's optical permittivity. Each relaxed cell was searched for lower electronic states, with an open shell's net spin held. A strained one starts from the unstrained structure and magnetic order, so another form may come lower under strain. Dipoles come from the stress less the perfect supercell's, averaged over the defect's own symmetry. Charged formation energies have Kumagai and Oba's correction, with r²SCAN's static permittivity and its slope in the strain. Their dipoles take the band edge's own slope, in place of the program's estimated offset.", "known_error": "Against measurements, and as a share of their mean size, HSE06 missed the volumes of 12 dopants in Si, Ge, GaAs and diamond by 20% on average, the pressure shifts of 16 levels in Si, Ge, GaAs and InP by 19%, and the traceless dipoles of 6 defects in Si and diamond by 26%, with every clear sign right. Most of those levels' shifts are largely the band's own. No other host was checked, and so no oxide or nitride.", "definitions": "Strain and stress are positive in tension. The conventional cell's a lies along x and its b in the plane of x and y, and tensors are listed as xx, yy, zz, yz, xz and xy. The elastic dipole is minus the formation energy's slope in the strain, with the atoms' chemical potentials fixed. The relaxation volume is that energy's slope in the pressure, where 1 Å³ is 6.24 meV/GPa. It's the crystal's change of volume at a fixed number of sites. An atom's listed neighbours are only its nearest, and may leave out bonds that are over about a tenth longer. A charged defect's values depend on where its electrons go, and have the Fermi level tied to the valence band's top unless they name the conduction band. Where a strain splits either edge, dipoles and slopes take its mean, while the series takes the highest valence state and the lowest conduction one. Under biaxial strain the crystal is a film on the named plane with a free face, and under uniaxial stress a bar along the named direction with free sides, both by linear elasticity. The values hold only for the printed form and its copies under the host's symmetry. Any form on an unlike site or along an unlike bond wasn't strained, though it can lie close in energy and have slopes of the other sign.", "notes": ["By the search it can also take the charge +4, +6 and +8, at which it wasn't strained.", "All the methods share a supercell and k-point that needn't have the host's symmetry. Where an unpaired electron has nearly equal orbitals to choose from, that can pick one or turn the dipole."], "host_crystal": {"space_group": "P2_1/c", "a_b_c_Å": {"HSE06": [5.127, 5.174, 5.302], "DD-r²SCAN": [5.102, 5.164, 5.274], "r²SCAN": [5.113, 5.182, 5.295]}, "β_in_HSE06_degrees": 99.6, "volume_per_atom_Å3": {"HSE06": 11.56, "DD-r²SCAN": 11.42, "r²SCAN": 11.53}, "bulk_modulus_GPa": {"HSE06": 209, "DD-r²SCAN": 202, "r²SCAN": 195}, "elastic_constants_in_HSE06_GPa": {"C11": 358, "C12": 180, "C13": 107, "C15": 45, "C22": 421, "C23": 174, "C25": -9, "C33": 305, "C35": 2, "C44": 97, "C46": -11, "C55": 101, "C66": 141}, "band_gap_eV": {"HSE06": 5.72, "DD-r²SCAN": 6.59, "r²SCAN": 4.59}, "gap_under_pressure_meV_per_GPa": {"HSE06": 0.4, "DD-r²SCAN": 7.8, "r²SCAN": 5.4}, "dipole_to_add_per_unit_charge_for_the_conduction_band_in_HSE06_eV": [0.9, 1.7, -2.1, 0.0, -2.7, 0.0]}, "states": [{"charge": 2, "net_spin_μB": 0, "structure_in_HSE06": {"point_group_within_0.1_Å": "1", "in_words": "One S lies between the sites, with 1 O at 1.69 Å. A site of O, which in the perfect crystal has 3 neighbours at a mean 2.08 Å, is empty, with 3 Hf at 2.26 to 2.33 Å from its middle.", "nearest_atoms_Å": ["S -0.11 -0.20 0.65", "O -0.23 0.97 1.86", "Hf -0.69 -0.53 -2.63", "Hf -1.24 1.93 0.07", "Hf 2.09 -0.97 -0.32"]}, "Bader_charges_and_volumes_in_HSE06": "S -0.09 e and 16.9 Å³; the perfect host's Hf +2.77 e and 9.8 Å³; the perfect host's O -1.39 e and 12.5 Å³", "elastic_dipole_eV": {"HSE06": [9.7, 17.3, 7.7, -2.0, 3.5, -1.6], "DD-r²SCAN": [9.5, 18.0, 6.1, -2.3, 3.9, -1.8], "r²SCAN": [9.7, 17.3, 6.4, -2.2, 3.6, -1.4]}, "relaxation_volume_Å3": {"HSE06": 7.0, "DD-r²SCAN": 5.7, "r²SCAN": 6.3}, "relaxation_volume_with_the_Fermi_level_at_the_conduction_band_Å3": {"HSE06": 7.1, "DD-r²SCAN": 8.2, "r²SCAN": 8.0}, "slopes_of_the_formation_energy": {"meV_per_%_of_biaxial_strain": {"(0 0 1)": {"HSE06": -188, "DD-r²SCAN": -205, "r²SCAN": -198}}, "meV_per_%_of_strain_under_uniaxial_stress": {"[1 0 0]": {"HSE06": -4, "DD-r²SCAN": 2, "r²SCAN": -5}}}}, {"charge": 0, "net_spin_μB": 0, "structure_in_HSE06": {"point_group_within_0.1_Å": "1", "in_words": "One S has 2 Hf at 2.37 to 2.38 Å, 1 Hf at 2.53 Å, 4 O at 2.68 to 2.81 Å and 1 Hf at 3.07 Å, and lies 0.72 Å from a site of O, which in the perfect crystal has 3 neighbours at a mean 2.08 Å. The host's other largest moves are O by 0.40 Å and O by 0.33 Å.", "nearest_atoms_Å": ["S 0.00 0.00 0.00", "Hf -1.08 2.10 0.28", "Hf 2.22 -0.83 -0.23", "Hf -0.49 -0.34 -2.46", "O 1.00 -2.45 0.38", "O -2.06 0.88 -1.48", "O -0.35 1.48 2.30", "O -1.61 -1.91 -1.29", "Hf -1.33 -0.25 2.75"]}, "Bader_charges_and_volumes_in_HSE06": "S -1.17 e and 20.1 Å³", "elastic_dipole_eV": {"HSE06": [9.9, 18.8, -0.7, 3.5, 3.1, -7.6], "DD-r²SCAN": [9.9, 18.8, -1.4, 3.5, 3.4, -7.8], "r²SCAN": [9.7, 18.3, -0.8, 3.3, 3.2, -7.5]}, "relaxation_volume_Å3": {"HSE06": 4.2, "DD-r²SCAN": 2.8, "r²SCAN": 3.3}, "slopes_of_the_formation_energy": {"meV_per_%_of_biaxial_strain": {"(0 0 1)": {"HSE06": -282, "DD-r²SCAN": -290, "r²SCAN": -278}}, "meV_per_%_of_strain_under_uniaxial_stress": {"[1 0 0]": {"HSE06": -12, "DD-r²SCAN": -6, "r²SCAN": -9}}}}, {"charge": -1, "net_spin_μB": 1, "structure_in_HSE06": {"point_group_within_0.04_Å": "1", "in_words": "One S has 3 Hf at 2.36 to 2.52 Å, 4 O at 2.66 to 2.84 Å and 1 Hf at 3.10 Å, and lies 0.69 Å from a site of O, which in the perfect crystal has 3 neighbours at a mean 2.08 Å. The host's other largest moves are O by 0.39 Å and Hf by 0.33 Å. The largest moments, in μB, are 0.35 on Hf.", "nearest_atoms_Å": ["S 0.00 0.00 0.00", "Hf -1.12 2.06 0.28", "Hf 2.19 -0.93 -0.26", "Hf -0.52 -0.36 -2.44", "O 0.88 -2.47 0.44", "O -2.11 0.85 -1.47", "O -0.40 1.46 2.31", "O -1.66 -1.92 -1.27", "Hf -1.39 -0.26 2.76"]}, "Bader_charges_and_volumes_in_HSE06": "S -1.18 e and 20.3 Å³", "elastic_dipole_eV": {"HSE06": [14.5, 18.5, 1.9, 2.9, -0.2, -5.0], "DD-r²SCAN": [15.4, 18.5, 3.2, 2.8, -0.3, -4.8], "r²SCAN": [14.2, 18.4, 1.6, 3.0, 0.1, -6.1]}, "relaxation_volume_Å3": {"HSE06": 7.0, "DD-r²SCAN": 7.3, "r²SCAN": 6.5}, "relaxation_volume_with_the_Fermi_level_at_the_conduction_band_Å3": {"HSE06": 6.9, "DD-r²SCAN": 6.0, "r²SCAN": 5.6}, "slopes_of_the_formation_energy": {"meV_per_%_of_biaxial_strain": {"(0 0 1)": {"HSE06": -314, "DD-r²SCAN": -310, "r²SCAN": -310}}, "meV_per_%_of_strain_under_uniaxial_stress": {"[1 0 0]": {"HSE06": -72, "DD-r²SCAN": -78, "r²SCAN": -68}}}}], "levels": [{"transition": "(+2/0)", "above_the_valence_band_eV": {"HSE06": 2.04, "DD-r²SCAN": 2.4, "r²SCAN": 1.23}, "growth_of_its_distance_from_the_valence_band_meV_per_GPa": {"HSE06": -9, "DD-r²SCAN": -9, "r²SCAN": -9}, "growth_of_its_distance_from_the_conduction_band_meV_per_GPa": {"HSE06": 9, "DD-r²SCAN": 17, "r²SCAN": 15}}, {"transition": "(0/-1)", "notes": ["In r²SCAN it lies outside the gap."], "above_the_valence_band_eV": {"HSE06": 5.57, "DD-r²SCAN": 6.14, "r²SCAN": 4.7}, "growth_of_its_distance_from_the_valence_band_meV_per_GPa": {"HSE06": 18, "DD-r²SCAN": 28, "r²SCAN": 20}, "growth_of_its_distance_from_the_conduction_band_meV_per_GPa": {"HSE06": -17, "DD-r²SCAN": -20, "r²SCAN": -14}}], "agreement_of_the_methods": "Each of the defect's volumes and slopes has 3 methods. Of the 14 that aren't close to zero, they agree on every sign, and their range is a median 16% of the largest size. They agree on the order of the charges' volumes. With r²SCAN in VASP at 600 eV, on the same lattice, elastic constants and k-points, the relaxation volume of the charge 0 is 3.5 Å³ against 3.3, which differs by 2% of the host's volume per atom. Its dipole's components change by up to 0.3 eV and its principal values by 0.3, of at most 22.7.", "series_in_HSE06": {"hydrostatic_pressure": {"volume_change_%": [-1.5, 0.0, 1.5], "pressure_GPa": [3.05, 0.0, -3.16], "band_gap_eV": [5.732, 5.718, 5.723], "charge_+2": {"change_in_formation_energy_meV": [122, 0, -152], "the_same_at_the_conduction_band_meV": [150, 0, -142], "mean_distance_from_S_to_its_1_nearest_O_Å": [1.688, 1.688, 1.688]}, "charge_0": {"change_in_formation_energy_meV": [70, 0, -98], "mean_distance_from_S_to_its_3_nearest_Hf_Å": [2.43, 2.427, 2.421]}, "charge_-1": {"change_in_formation_energy_meV": [133, 0, -144], "mean_distance_from_S_to_its_3_nearest_Hf_Å": [2.431, 2.426, 2.42]}, "(+2/0)_above_the_valence_band_eV": [2.015, 2.042, 2.069], "(0/-1)_above_the_valence_band_eV": [5.631, 5.568, 5.521]}, "biaxial_strain_on_(0 0 1)": {"strain_%": [-2.0, -1.0, 0.0, 1.0, 2.0], "stress_GPa": [-8.91, -4.41, 0.0, 4.24, 8.28], "volume_change_per_unit_strain": 1.08, "band_gap_eV": [5.882, 5.782, 5.718, 5.67, 5.63], "rise_of_the_valence_top_beyond_its_mean_slope_meV": [-37, -8, 0, -7, -28], "charge_+2": {"change_in_formation_energy_meV": [334, 178, 0, -195, -408], "the_same_at_the_conduction_band_meV": [661, 305, 0, -292, -585], "mean_distance_from_S_to_its_1_nearest_O_Å": [1.685, 1.687, 1.688, 1.689, 1.69]}, "charge_0": {"change_in_formation_energy_meV": [602, 290, 0, -276, -542], "mean_distance_from_S_to_its_3_nearest_Hf_Å": [2.404, 2.416, 2.427, 2.437, 2.448]}, "charge_-1": {"change_in_formation_energy_meV": [681, 325, 0, -306, -598], "mean_distance_from_S_to_its_3_nearest_Hf_Å": [2.398, 2.413, 2.426, 2.438, 2.449]}, "(+2/0)_above_the_valence_band_eV": [2.176, 2.098, 2.042, 2.001, 1.974], "(0/-1)_above_the_valence_band_eV": [5.648, 5.603, 5.568, 5.538, 5.512]}, "uniaxial_stress_along_[1 0 0]": {"strain_%": [-1.0, 0.0, 1.0], "stress_GPa": [-2.48, 0.0, 2.59], "volume_change_per_unit_strain": 0.49, "band_gap_eV": [5.737, 5.718, 5.7], "charge_+2": {"change_in_formation_energy_meV": [3, 0, -8], "the_same_at_the_conduction_band_meV": [40, 0, -45], "mean_distance_from_S_to_its_1_nearest_O_Å": [1.687, 1.688, 1.689]}, "charge_0": {"change_in_formation_energy_meV": [8, 0, -17], "mean_distance_from_S_to_its_3_nearest_Hf_Å": [2.429, 2.427, 2.425]}, "charge_-1": {"change_in_formation_energy_meV": [69, 0, -76], "mean_distance_from_S_to_its_3_nearest_Hf_Å": [2.429, 2.426, 2.424]}, "(+2/0)_above_the_valence_band_eV": [2.044, 2.042, 2.037], "(0/-1)_above_the_valence_band_eV": [5.628, 5.568, 5.51]}}, "run_times": ["HSE06 relaxation and search for lower states of the perfect supercell, in our DFT code (144 atoms): 42 s on one H200.", "HSE06 relaxation and search for lower states, in our DFT code, 3 runs (144 atoms): 2,104 to 4,070 s each on 16 vCPUs (Intel Xeon, Intel Xeon 6975P-C).", "HSE06 relaxations and searches for lower states under strain of the perfect supercell, in our DFT code, 2 runs (144 atoms): 76 to 92 s each on one H200.", "HSE06 relaxations and searches for lower states under strain of the perfect supercell, in our DFT code (144 atoms): 138 s on one H100.", "HSE06 relaxations and searches for lower states under strain, in our DFT code, 3 runs (144 atoms): 11,891 to 21,737 s each on 16 vCPUs (AMD EPYC, Intel Xeon).", "DD-r²SCAN relaxation and search for lower states of the perfect supercell, in our DFT code (144 atoms): 56 s on one H200.", "DD-r²SCAN relaxation and search for lower states, in our DFT code, 3 runs (144 atoms): 59 to 71 s each on one H100.", "r²SCAN relaxation and search for lower states of the perfect supercell, in our DFT code (144 atoms): 178 s on 16 vCPUs (AMD EPYC).", "r²SCAN relaxation and search for lower states, in our DFT code, 3 runs (144 atoms): 177 to 296 s each on 16 vCPUs (AMD EPYC, Intel Xeon)."]}